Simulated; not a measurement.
{"subject": "Diffusion of Ru in place of Ni, with one Ni vacancy, along the Σ5 (310)[001] symmetric tilt boundary of NiAl (CsCl type)", "series": ["Vacancies, alone or with a guest, diffusing along the Σ5 (310)[001] symmetric tilt boundary of NiAl (CsCl type), in which the moving element changes", "Diffusion of Ru in place of Ni, with one Ni vacancy, along grain boundaries of NiAl (CsCl type), in which the boundary changes"], "method": "Plane-wave PAW r²SCAN, at a cutoff of 480 eV, with no spin–orbit coupling, zero-point energy, tunnelling or entropy. The periodic cell has 168 sites and one defect, 8.6 Å from its images. Its size is fixed, as are the atoms at its second boundary, 13.1 Å away. The perfect crystal's cell has 128 sites, and meshes that are about as dense. A learned potential proposed the defect's forms and the hops between them, some of several atoms at once, within about 4.5 Å of the boundary. An optimiser of ours then relaxed on r²SCAN's forces the forms that might be lowest, and the forms and saddles of the lowest routes, aiming at 0.03 eV/Å, on 5 k-points and with a Gaussian smearing of 0.25 eV. Those runs had no spin. It passed by those of the host's hops that the potential, corrected by the case's DFT results, put about 0.3 eV or more under their route's top. For some lesser hop it found only a path that stays under the route's top, and no saddle. Hops in which atoms pass from site to site in a ring round the cell, or that take an antisite about half its width from the rest of the defect, were left out. Each relaxed hop was traced from end to end, in steps that move no atom by more than about 1 Å, so a short one may have no points but its ends and its top. No frequencies were calculated. Each energy is a single point on 28 k-points, with a search for lower electronic states, extrapolated from a smearing of 0.15 eV. There the program solves a few k-points and interpolates to the rest, and the search's trials take a coarser mesh. The other methods are such single points on r²SCAN's deciding structures, on 28 k-points, scaled to their own volume of NiAl: PBEsol (360 eV, lengths × 0.9993) and RPBE (360 eV, lengths × 1.0186). Lengths, charges and moments are r²SCAN's. A route is a chain of hops that carries Ru on without end, at least partly along the named direction, and its migration barrier is its highest point over that defect's lowest form. A guest and its vacancy or extra atom travel together, within about half the cell's width, so routes on which they part are left out. Of the host's atoms only Ni was sent from site to site, so forms and routes with antisites weren't sought, though any that turned up count. They could raise or lower the barrier. Each migration barrier counts from the lowest state in its own cell, so where the boundary binds the mover it can have a higher one than the crystal and still carry more.", "known_errors": "In random cases without a gap, a second search, twice as hard and on another potential, changed the easiest direction's value by 0.03 eV on average (2% of the mean value), and by over 0.1 eV in 4 of 32, and the other direction's by 0.02 eV on average (1% of the mean value), and by over 0.1 eV in 3 of 32. In tests, mostly of metals' grain boundaries, a new search in a cell of about twice the area changed the easiest direction's value by 0.15 eV on average (8% of the mean value), and by over 0.1 eV in 7 of 12, and the other direction's by 0.13 eV on average (6% of the mean value), and by over 0.1 eV in 3 of 11. One ordered boundary or interface at 0 K isn't a real one, which is more disordered and has many routes. ", "lab_check": "Too few measurements could be compared to pass or fail our migration barriers in conducting compounds. The mean error of r²SCAN was 1.56 eV for 3 loosely measured activation energies of guests in films of TiN (205% of their size, with all of ours too high). Such measurements disagree widely, and a film may have open gaps between its grains.", "clean_boundary": {"method": "r²SCAN", "crystal": "CsCl type", "sigma": 5, "disorientation_deg": 36.87, "energy_J_m2": 1.22, "excess_volume_A": 0.39, "work_of_separation_J_m2": 3.52, "roomiest_hole_radius_A": 2.18, "roomiest_hole_radius_in_the_bulk_A": 1.6, "repeat_in_coincidence_cells": 1, "found_by": "A search of 664 trials on interatomic potentials, ranked by the learned PET-MAD, varied the grains' slide, the boundary's number of atoms and its repeat, at the crystal's composition. r²SCAN relaxed the lowest candidates, and this is the lowest of those that ended soundly, or the simplest that ties with it."}, "doubts": ["At the boundary a lone Ni vacancy's lowest route passes through antisites in r²SCAN. Those weren't sought systematically beside the guest, so the guest's barrier may be too high, and its values don't compare with that vacancy's.", "Some of these results are doubtful; see the notes after them."], "in_the_perfect_crystal": [{"defect": "Ru in place of Ni, with one Ni vacancy", "searched": {"PET-MAD": {"starts": 20, "forms": 4, "paths": 13}, "r²SCAN": {"forms": 4, "paths": 1}}, "forms": [{"form": "A", "Ru": {"neighbours_A": {"Al": [2.51, 2.51, 2.51, 2.51, 2.51, 2.51, 2.51, 2.51], "Ni": [2.84, 2.84, 2.86, 2.86, 2.86, 2.86]}, "next_atom_beyond_those_A": 4.07, "Voronoi_volume_A3": 12.1, "from_the_nearest_Ni_site_A": 0.0, "Bader_charge_e": -3.14}, "emptiest_Ni_site_before_it_was_emptied": {"neighbours_A": {"Al": [2.48, 2.48, 2.48, 2.48, 2.48, 2.48, 2.48, 2.48], "Ni": [2.86, 2.86, 2.86, 2.86, 2.86, 2.86]}, "next_atom_beyond_those_A": 4.05, "Voronoi_volume_A3": 11.7}, "nearest_atom_to_that_site_now_A": 2.42, "Ru_to_that_A": 5.73, "over_the_lowest_form_eV": {"r²SCAN": 0.0}}, {"form": "B", "Ru": {"neighbours_A": {"Al": [2.51, 2.52, 2.52, 2.52, 2.52, 2.52, 2.52, 2.53], "Ni": [2.85, 2.85, 2.85, 2.85, 2.87, 2.87]}, "next_atom_beyond_those_A": 4.04, "Voronoi_volume_A3": 12.1, "from_the_nearest_Ni_site_A": 0.02, "Bader_charge_e": -3.11}, "emptiest_Ni_site_before_it_was_emptied": {"neighbours_A": {"Al": [2.48, 2.48, 2.48, 2.48, 2.48, 2.48, 2.48, 2.48], "Ni": [2.86, 2.86, 2.86, 2.86, 2.86, 2.86]}, "next_atom_beyond_those_A": 4.05, "Voronoi_volume_A3": 11.7}, "nearest_atom_to_that_site_now_A": 2.42, "Ru_to_that_A": 4.03, "over_the_lowest_form_eV": {"r²SCAN": 0.09}}, {"form": "C", "Ru": {"neighbours_A": {"Al": [2.49, 2.5, 2.5, 2.5, 2.51, 2.51, 2.51, 2.51], "Ni": [2.84, 2.85, 2.85, 2.85, 2.85]}, "next_atom_beyond_those_A": 4.04, "Voronoi_volume_A3": 12.1, "from_the_nearest_Ni_site_A": 0.05, "Bader_charge_e": -3.55}, "emptiest_Ni_site_before_it_was_emptied": {"neighbours_A": {"Al": [2.48, 2.48, 2.48, 2.48, 2.48, 2.48, 2.48, 2.48], "Ni": [2.86, 2.86, 2.86, 2.86, 2.86, 2.86]}, "next_atom_beyond_those_A": 4.05, "Voronoi_volume_A3": 11.7}, "nearest_atom_to_that_site_now_A": 2.42, "Ru_to_that_A": 2.91, "over_the_lowest_form_eV": {"r²SCAN": 0.19}}], "main_hops": [{"hop": 1, "between_forms": ["C", "C"], "atoms_that_move_A": [["Ru", 2.97]], "Ru_at_the_top": {"neighbours_A": {"Al": [2.34, 2.34, 2.34, 2.34]}, "next_atom_beyond_those_A": 3.17, "Voronoi_volume_A3": 15.9}, "top_over_its_two_ends_eV": {"r²SCAN": [3.34, 3.34]}, "top_over_the_lowest_form_eV": {"r²SCAN": 3.53}}], "lowest_route_in_any_direction": {"hops_in_a_repeat": 5, "repeat_A": 2.86, "highest_hop": 1, "migration_barrier_eV": {"r²SCAN": 3.53, "PBEsol": 3.4, "RPBE": 3.14}}}], "at_the_boundary": [{"defect": "Ru in place of Ni, with one Ni vacancy", "searched": {"PET-MAD": {"starts": 91, "forms": 98, "paths": 219}, "r²SCAN": {"forms": 17, "paths": 6, "further_tops_looked_at": 5}}, "forms": [{"form": "A", "Ru": {"height_A": 0.01, "neighbours_A": {"Al": [2.55, 2.56, 2.57, 2.57, 2.57, 2.57, 2.59, 2.59], "Ni": [2.92, 2.92, 3.01, 3.05, 3.08]}, "next_atom_beyond_those_A": 4.12, "Voronoi_volume_A3": 13.7, "from_the_nearest_Ni_site_A": 0.04}, "emptiest_Ni_site_before_it_was_emptied": {"height_A": 2.97, "neighbours_A": {"Al": [2.41, 2.41, 2.44, 2.44, 2.5, 2.5, 2.53, 2.53], "Ni": [2.76, 2.86, 2.86, 2.87, 2.96, 3.06]}, "next_atom_beyond_those_A": 3.98, "Voronoi_volume_A3": 11.7}, "nearest_atom_to_that_site_now_A": 2.27, "Ru_to_that_A": 3.08, "over_the_lowest_form_eV": {"r²SCAN": 0.0}}, {"form": "B", "Ru": {"height_A": 0.02, "neighbours_A": {"Al": [2.56, 2.56, 2.58, 2.58, 2.59, 2.59, 2.59, 2.59], "Ni": [2.91, 2.93, 3.01, 3.04, 3.11, 3.11]}, "next_atom_beyond_those_A": 4.08, "Voronoi_volume_A3": 13.7, "from_the_nearest_Ni_site_A": 0.03}, "emptiest_Ni_site_before_it_was_emptied": {"height_A": 2.97, "neighbours_A": {"Al": [2.41, 2.41, 2.44, 2.44, 2.5, 2.5, 2.53, 2.53], "Ni": [2.76, 2.86, 2.86, 2.87, 2.96, 3.06]}, "next_atom_beyond_those_A": 3.98, "Voronoi_volume_A3": 11.7}, "nearest_atom_to_that_site_now_A": 2.29, "Ru_to_that_A": 4.17, "over_the_lowest_form_eV": {"r²SCAN": 0.03}}, {"form": "C", "Ru": {"height_A": 1.95, "neighbours_A": {"Al": [2.48, 2.51, 2.51, 2.54, 2.56, 2.57, 2.6, 2.61], "Ni": [2.82, 2.88, 2.91, 2.92, 2.93]}, "next_atom_beyond_those_A": 3.94, "Voronoi_volume_A3": 12.9, "from_the_nearest_Ni_site_A": 0.08}, "emptiest_Ni_site_before_it_was_emptied": {"height_A": 2.97, "neighbours_A": {"Al": [2.41, 2.41, 2.44, 2.44, 2.5, 2.5, 2.53, 2.53], "Ni": [2.76, 2.86, 2.86, 2.87, 2.96, 3.06]}, "next_atom_beyond_those_A": 3.98, "Voronoi_volume_A3": 11.7}, "nearest_atom_to_that_site_now_A": 2.25, "Ru_to_that_A": 4.09, "over_the_lowest_form_eV": {"r²SCAN": 0.45}}, {"form": "D", "Ru": {"height_A": 1.06, "neighbours_A": {"Ni": [2.36, 2.84, 2.84, 2.88, 3.01], "Al": [2.46, 2.47, 2.48, 2.49, 2.62, 2.62]}, "next_atom_beyond_those_A": 3.53, "Voronoi_volume_A3": 13.6, "from_the_nearest_Ni_site_A": 0.14}, "emptiest_Ni_site_before_it_was_emptied": {"height_A": 1.18, "neighbours_A": {"Ni": [2.36, 2.74, 2.75, 2.86, 2.86], "Al": [2.41, 2.41, 2.44, 2.44, 2.59, 2.59]}, "next_atom_beyond_those_A": 3.1, "Voronoi_volume_A3": 12.6}, "nearest_atom_to_that_site_now_A": 2.21, "Ru_to_that_A": 2.88, "over_the_lowest_form_eV": {"r²SCAN": 0.93}}, {"form": "E", "Ru": {"height_A": 2.94, "neighbours_A": {"Al": [2.42, 2.43, 2.48, 2.49, 2.51, 2.53, 2.57], "Ni": [2.86, 2.89, 2.91, 2.91, 2.94, 3.06]}, "next_atom_beyond_those_A": 4.05, "Voronoi_volume_A3": 13.5, "from_the_nearest_Ni_site_A": 0.09}, "emptiest_Ni_site_before_it_was_emptied": {"height_A": 2.01, "neighbours_A": {"Al": [2.45, 2.45, 2.46, 2.46, 2.52, 2.52, 2.6, 2.6], "Ni": [2.75, 2.85, 2.86, 2.86, 2.96]}, "next_atom_beyond_those_A": 3.97, "Voronoi_volume_A3": 12.3}, "nearest_atom_to_that_site_now_A": 2.35, "Ru_to_that_A": 4.05, "host_atoms_well_off_their_sites": 1, "over_the_lowest_form_eV": {"r²SCAN": 2.84}}], "main_hops": [{"hop": 1, "between_forms": ["D", "D"], "atoms_that_move_A": [["Ru", 2.88]], "Ru_at_the_top": {"height_A": 0.58, "neighbours_A": {"Al": [2.34, 2.46, 2.52, 2.74], "Ni": [2.39, 2.39, 2.94, 2.94]}, "next_atom_beyond_those_A": 3.42, "Voronoi_volume_A3": 15.2}, "top_over_its_two_ends_eV": {"r²SCAN": [1.76, 1.76]}, "top_over_the_lowest_form_eV": {"r²SCAN": 2.68}}, {"hop": 2, "between_forms": ["C", "E"], "atoms_that_move_A": [["Ru", 4.01], ["Al", 2.61], ["Al", 2.12]], "Ru_at_the_top": {"height_A": 2.07, "neighbours_A": {"Al": [2.37, 2.43, 2.54, 2.63, 2.76, 2.93, 3.0], "Ni": [2.7, 2.76, 2.77]}, "next_atom_beyond_those_A": 3.05, "Voronoi_volume_A3": 14.7}, "top_over_its_two_ends_eV": {"r²SCAN": [3.61, 1.22]}, "top_over_the_lowest_form_eV": {"r²SCAN": 4.06}}], "lowest_route_along_[001]": {"hops_in_a_repeat": 5, "repeat_A": {"[001]": 2.86, "[1-30]": 0.0}, "highest_hop": 1, "migration_barrier_eV": {"r²SCAN": 2.68, "PBEsol": 2.54, "RPBE": 2.36}}, "lowest_route_along_[1-30]": {"hops_in_a_repeat": 21, "repeat_A": {"[001]": 2.86, "[1-30]": 9.06}, "highest_hop": 2, "migration_barrier_eV": {"r²SCAN": 4.06, "PBEsol": 3.86, "RPBE": 3.56}}}], "result": {"in the perfect crystal": {"migration_barrier_eV": {"r²SCAN": 3.53, "PBEsol": 3.4, "RPBE": 3.14}}, "along [001]": {"migration_barrier_eV": {"r²SCAN": 2.68, "PBEsol": 2.54, "RPBE": 2.36}}, "along [1-30]": {"migration_barrier_eV": {"r²SCAN": 4.06, "PBEsol": 3.86, "RPBE": 3.56}}, "segregation_energy_eV_negative_if_bound": {"r²SCAN": -0.39, "PBEsol": -0.35, "RPBE": -0.3}, "easiest_top_over_the_lowest_state_in_the_perfect_crystal_eV": {"r²SCAN": 2.29, "PBEsol": 2.19, "RPBE": 2.06}, "easiest_direction_less_the_perfect_crystal_eV": {"r²SCAN": -0.85, "PBEsol": -0.86, "RPBE": -0.78}, "agreement": "The methods agree on the sign. In r²SCAN, PBEsol and RPBE the migration barrier is lower along the boundary. They span 0.08 eV, or 9% of the largest.", "with_the_segregation_energy_counted": {"about": "That difference plus the segregation energy is the change in the activation energy of the flux that this defect carries, while it's dilute and in equilibrium with the perfect crystal. A strongly bound one soon fills its sites, and then gains less. Another defect may carry more.", "easiest_direction_less_the_perfect_crystal_eV": {"r²SCAN": -1.24, "PBEsol": -1.21, "RPBE": -1.08}, "agreement": "The methods agree on the sign. In r²SCAN, PBEsol and RPBE that flux has a lower activation energy along the boundary. They span 0.16 eV, or 13% of the largest."}, "log10_rates": {"about": "The common logarithm of (kT/h) exp(−E/kT), per second, with that migration barrier as E. The prefactor is assumed, and entropies and correlation are left out, so it may be off by a few powers of ten. It's for a defect that is already there.", "at_100_C": {"easiest direction": {"r²SCAN": -23.3, "PBEsol": -21.4, "RPBE": -19.0, "spread": 4.3}, "perfect crystal": {"r²SCAN": -34.8, "PBEsol": -33.0, "RPBE": -29.5, "spread": 5.3}}, "at_400_C": {"easiest direction": {"r²SCAN": -6.9, "PBEsol": -5.9, "RPBE": -4.5, "spread": 2.4}, "perfect crystal": {"r²SCAN": -13.3, "PBEsol": -12.3, "RPBE": -10.4, "spread": 2.9}}}}, "structures": {"of": "Ru in place of Ni, with one Ni vacancy, at the boundary, relaxed in r²SCAN", "cell_A": [[8.5913, 0.0, 0.0], [0.0, 9.056, 0.0], [0.0, 0.0, 26.1439]], "boundary_at_z_A": 13.07, "symbols": "Al Al Al Al Al Al Al Al Al Al Al Al Al Al Al Ni Ni Ni Ni Ni Ni Ni Ni Ni Al Al Al Al Al Al Al Al Al Al Al Al Al Al Al Al Al Al Al Al Al Al Al Al Al Al Al Al Al Al Al Al Al Al Al Al Al Al Al Al Al Al Al Al Al Al Al Al Al Al Al Al Al Al Al Al Al Al Al Al Al Al Al Al Al Al Al Al Al Ni Ni Ni Ni Ni Ni Ni Ni Ni Ni Ni Ni Ni Ni Ni Ni Ni Ni Ni Ni Ni Ni Ni Ni Ni Ni Ni Ni Ni Ni Ni Ni Ni Ni Ni Ni Ni Ni Ni Ni Ni Ni Ni Ni Ni Ni Ni Ni Ni Ni Ni Ni Ni Ni Ni Ni Ni Ni Ni Ni Ni Ni Ni Ni Ni Ni Ni Ni Ni Ni Ni Ni Ni Ru", "lowest_form_A": [[1.43, 5.4, 0.0], [1.43, 2.71, 1.27], [1.43, 0.0, 1.85], [1.43, 0.0, 24.29], [1.43, 2.71, 24.87], [4.3, 5.4, 0.0], [4.3, 2.71, 1.27], [4.3, 0.0, 1.85], [4.3, 0.0, 24.29], [4.3, 2.71, 24.87], [7.16, 5.4, 0.0], [7.16, 2.71, 1.27], [7.16, 0.0, 1.85], [7.16, 0.0, 24.29], [7.16, 2.71, 24.87], [0.0, 1.01, 0.0], [0.0, 7.2, 1.18], [0.0, 7.2, 24.96], [2.86, 1.01, 0.0], [2.86, 7.2, 1.18], [2.86, 7.2, 24.96], [5.73, 1.01, 0.0], [5.73, 7.2, 1.18], [5.73, 7.2, 24.96], [1.43, 6.34, 2.91], [1.43, 3.62, 3.85], [1.43, 0.88, 4.75], [1.43, 7.27, 5.59], [1.44, 4.52, 6.52], [1.44, 1.79, 7.47], [1.39, 8.13, 8.41], [1.42, 5.44, 9.21], [1.45, 2.72, 10.15], [1.44, 9.06, 11.16], [1.36, 6.41, 11.71], [1.43, 3.64, 13.06], [1.45, 6.35, 14.31], [1.47, 9.07, 14.95], [1.44, 2.72, 15.98], [1.43, 5.44, 16.91], [1.43, 8.17, 17.8], [1.44, 1.8, 18.66], [1.43, 4.53, 19.6], [1.43, 7.27, 20.55], [1.43, 0.89, 21.4], [1.43, 3.62, 22.29], [1.43, 6.34, 23.23], [4.3, 6.34, 2.92], [4.3, 3.62, 3.85], [4.3, 0.88, 4.75], [4.3, 7.27, 5.6], [4.3, 4.53, 6.53], [4.3, 1.78, 7.48], [4.3, 8.16, 8.32], [4.3, 5.42, 9.21], [4.3, 2.73, 10.15], [4.3, 9.06, 11.19], [4.3, 6.34, 11.81], [4.3, 3.67, 13.05], [4.3, 6.36, 14.35], [4.3, 9.06, 14.94], [4.3, 2.73, 15.99], [4.3, 5.43, 16.92], [4.3, 8.17, 17.82], [4.3, 1.8, 18.67], [4.3, 4.53, 19.61], [4.3, 7.27, 20.55], [4.3, 0.89, 21.4], [4.3, 3.62, 22.29], [4.3, 6.34, 23.23], [7.16, 6.34, 2.91], [7.16, 3.62, 3.85], [7.16, 0.88, 4.75], [7.16, 7.27, 5.59], [7.16, 4.52, 6.52], [7.15, 1.79, 7.47], [7.21, 8.13, 8.41], [7.18, 5.44, 9.21], [7.14, 2.72, 10.15], [7.16, 9.06, 11.16], [7.24, 6.41, 11.71], [7.17, 3.64, 13.06], [7.15, 6.35, 14.31], [7.13, 9.07, 14.95], [7.16, 2.72, 15.98], [7.17, 5.44, 16.91], [7.17, 8.17, 17.8], [7.16, 1.8, 18.66], [7.16, 4.53, 19.6], [7.16, 7.27, 20.55], [7.16, 0.89, 21.4], [7.16, 3.62, 22.29], [7.16, 6.34, 23.23], [0.0, 4.57, 2.02], [0.0, 1.76, 2.97], [0.0, 8.18, 3.74], [0.0, 5.44, 4.73], [0.0, 2.69, 5.67], [0.0, -0.02, 6.58], [0.0, 6.34, 7.37], [0.0, 3.61, 8.34], [0.0, 0.95, 9.28], [0.0, 4.45, 11.06], [0.0, 1.86, 11.87], [0.0, 1.85, 14.24], [0.0, 4.47, 15.06], [0.0, 7.3, 16.0], [0.0, 0.9, 16.83], [0.0, 3.62, 17.79], [0.0, 6.36, 18.73], [0.0, 0.0, 19.6], [0.0, 2.7, 20.47], [0.0, 5.44, 21.42], [0.0, 8.18, 22.4], [0.0, 1.77, 23.17], [0.0, 4.57, 24.14], [2.86, 4.57, 2.01], [2.86, 1.76, 2.97], [2.86, 8.18, 3.74], [2.87, 5.44, 4.72], [2.87, 2.69, 5.67], [2.85, -0.01, 6.56], [2.85, 6.36, 7.4], [2.87, 3.62, 8.34], [2.86, 0.87, 9.32], [2.92, 7.26, 10.09], [2.84, 4.52, 11.06], [2.88, 1.86, 11.88], [2.92, 8.09, 13.05], [2.89, 1.88, 14.25], [2.86, 4.5, 15.06], [2.87, 7.27, 16.06], [2.87, 0.89, 16.82], [2.86, 3.62, 17.8], [2.86, 6.36, 18.75], [2.86, 0.0, 19.6], [2.86, 2.7, 20.47], [2.86, 5.44, 21.41], [2.86, 8.18, 22.4], [2.86, 1.77, 23.17], [2.86, 4.57, 24.14], [5.73, 4.57, 2.01], [5.73, 1.76, 2.97], [5.73, 8.18, 3.74], [5.73, 5.44, 4.72], [5.73, 2.69, 5.67], [5.75, -0.01, 6.56], [5.74, 6.36, 7.4], [5.73, 3.62, 8.34], [5.74, 0.87, 9.32], [5.68, 7.26, 10.09], [5.76, 4.52, 11.06], [5.72, 1.86, 11.88], [5.68, 8.09, 13.05], [5.71, 1.88, 14.25], [5.74, 4.5, 15.06], [5.73, 7.27, 16.06], [5.73, 0.89, 16.81], [5.74, 3.62, 17.8], [5.73, 6.36, 18.74], [5.73, 0.0, 19.61], [5.73, 2.7, 20.47], [5.73, 5.44, 21.41], [5.73, 8.18, 22.4], [5.73, 1.77, 23.17], [5.73, 4.57, 24.13], [0.0, 8.08, 13.08]], "top_of_the_easiest_route_A": [[1.43, 5.4, 0.0], [1.43, 2.71, 1.27], [1.43, 0.0, 1.85], [1.43, 0.0, 24.29], [1.43, 2.71, 24.87], [4.3, 5.4, 0.0], [4.3, 2.71, 1.27], [4.3, 0.0, 1.85], [4.3, 0.0, 24.29], [4.3, 2.71, 24.87], [7.16, 5.4, 0.0], [7.16, 2.71, 1.27], [7.16, 0.0, 1.85], [7.16, 0.0, 24.29], [7.16, 2.71, 24.87], [0.0, 1.01, 0.0], [0.0, 7.2, 1.18], [0.0, 7.2, 24.96], [2.86, 1.01, 0.0], [2.86, 7.2, 1.18], [2.86, 7.2, 24.96], [5.73, 1.01, 0.0], [5.73, 7.2, 1.18], [5.73, 7.2, 24.96], [1.43, 6.33, 2.92], [1.43, 3.6, 3.86], [1.43, 0.88, 4.72], [1.43, 7.23, 5.58], [1.43, 4.48, 6.56], [1.43, 1.74, 7.48], [1.44, 8.12, 8.28], [1.44, 5.38, 9.21], [1.44, 2.62, 10.22], [1.44, 8.84, 10.95], [1.44, 6.32, 11.77], [1.44, 3.92, 13.13], [1.44, 6.41, 14.34], [1.44, 9.18, 14.83], [1.43, 2.7, 15.82], [1.43, 5.48, 16.91], [1.43, 8.21, 17.81], [1.43, 1.82, 18.64], [1.43, 4.55, 19.59], [1.43, 7.29, 20.56], [1.43, 0.91, 21.41], [1.43, 3.63, 22.29], [1.43, 6.35, 23.23], [4.3, 6.33, 2.92], [4.29, 3.6, 3.85], [4.3, 0.88, 4.72], [4.3, 7.23, 5.58], [4.3, 4.48, 6.55], [4.32, 1.75, 7.48], [4.33, 8.14, 8.3], [4.32, 5.38, 9.21], [4.27, 2.66, 10.23], [4.24, 9.07, 11.25], [4.3, 6.34, 11.79], [4.33, 3.74, 13.08], [4.29, 6.4, 14.34], [4.34, 9.07, 14.93], [4.31, 2.77, 16.02], [4.28, 5.49, 16.93], [4.29, 8.2, 17.81], [4.29, 1.82, 18.66], [4.28, 4.55, 19.59], [4.3, 7.29, 20.55], [4.3, 0.92, 21.4], [4.3, 3.63, 22.29], [4.3, 6.35, 23.22], [7.16, 6.33, 2.92], [7.16, 3.6, 3.85], [7.16, 0.88, 4.72], [7.16, 7.23, 5.58], [7.16, 4.47, 6.56], [7.14, 1.75, 7.48], [7.13, 8.14, 8.3], [7.14, 5.38, 9.21], [7.19, 2.66, 10.23], [7.22, 9.07, 11.25], [7.17, 6.34, 11.79], [7.14, 3.74, 13.08], [7.18, 6.4, 14.34], [7.12, 9.07, 14.93], [7.16, 2.77, 16.01], [7.18, 5.49, 16.93], [7.17, 8.2, 17.81], [7.17, 1.82, 18.66], [7.18, 4.55, 19.6], [7.16, 7.29, 20.55], [7.16, 0.92, 21.4], [7.16, 3.64, 22.29], [7.16, 6.35, 23.22], [0.0, 4.56, 2.01], [0.0, 1.76, 2.96], [0.0, 8.16, 3.74], [0.0, 5.41, 4.74], [0.0, 2.67, 5.68], [-0.01, -0.03, 6.49], [-0.01, 6.32, 7.38], [-0.0, 3.53, 8.4], [-0.05, 0.83, 9.27], [-0.06, 7.22, 10.03], [-0.0, 4.47, 11.04], [0.03, 8.07, 13.04], [-0.28, 1.89, 14.11], [-0.0, 4.53, 15.1], [0.02, 7.38, 16.02], [0.02, 0.92, 16.78], [0.03, 3.63, 17.75], [0.01, 6.4, 18.75], [0.01, 0.03, 19.62], [0.01, 2.72, 20.45], [0.0, 5.46, 21.41], [-0.0, 8.19, 22.4], [-0.0, 1.78, 23.18], [0.0, 4.58, 24.14], [2.86, 4.56, 2.01], [2.86, 1.76, 2.96], [2.87, 8.16, 3.74], [2.86, 5.41, 4.74], [2.86, 2.67, 5.68], [2.88, -0.03, 6.49], [2.88, 6.32, 7.38], [2.87, 3.53, 8.4], [2.92, 0.83, 9.27], [2.93, 7.22, 10.03], [2.88, 4.47, 11.04], [2.84, 8.07, 13.04], [3.15, 1.89, 14.12], [2.88, 4.53, 15.1], [2.85, 7.38, 16.02], [2.85, 0.92, 16.78], [2.83, 3.63, 17.75], [2.86, 6.4, 18.75], [2.86, 0.03, 19.62], [2.86, 2.72, 20.45], [2.86, 5.46, 21.41], [2.87, 8.19, 22.4], [2.87, 1.78, 23.18], [2.86, 4.58, 24.14], [5.73, 4.56, 2.01], [5.73, 1.76, 2.96], [5.73, 8.16, 3.73], [5.73, 5.4, 4.73], [5.73, 2.67, 5.67], [5.73, -0.03, 6.48], [5.73, 6.32, 7.37], [5.73, 3.56, 8.38], [5.73, 0.86, 9.41], [5.73, 7.27, 10.1], [5.73, 4.42, 11.08], [5.73, 1.81, 11.97], [5.73, 8.08, 13.01], [5.73, 1.94, 14.3], [5.73, 4.58, 15.12], [5.73, 7.31, 16.05], [5.73, 0.91, 16.83], [5.73, 3.66, 17.81], [5.73, 6.38, 18.75], [5.73, 0.03, 19.6], [5.73, 2.73, 20.45], [5.73, 5.46, 21.41], [5.73, 8.19, 22.41], [5.73, 1.78, 23.17], [5.73, 4.58, 24.13], [1.44, 1.54, 12.49]]}, "notes_on_the_results": {"doubts": ["For Ru in place of Ni, with one Ni vacancy, at the boundary: its highest hop along [1-30] moves 3 atoms at once, by 8.7 Å in all, in a cell only 8.6 Å wide, so its barrier may depend on that width."]}, "run_times": ["search for forms and paths on the learned potential PET-MAD, 2 runs (167 atoms): 39 to 3,060 s each on 16 vCPUs (AMD EPYC).", "r²SCAN relaxations of forms, paths and saddles in the DFT code, 12 runs (167 atoms): 10 to 127 s each on one H100.", "force constants on the learned potential PET-MAD, from which DFT's optimiser starts, 9 runs (167 atoms): 42 to 309 s each on 8 vCPUs (AMD EPYC, Intel Xeon).", "search for forms and paths on the learned potential PET-MAD, 11 runs (127 to 167 atoms): 3 to 340 s each on 8 vCPUs (AMD EPYC, Intel Xeon).", "r²SCAN single point, with a search for lower electronic states, in the DFT code, 11 runs (127 to 167 atoms): 34 to 62 s each on one H100.", "PBEsol stresses of the perfect crystal, for its lattice, in the DFT code (2 atoms): 5 s on 16 vCPUs (AMD EPYC).", "PBEsol single point, with a search for lower electronic states, in the DFT code, 6 runs (127 to 167 atoms): 18 to 39 s each on one H100.", "RPBE stresses of the perfect crystal, for its lattice, in the DFT code (2 atoms): 7 s on 16 vCPUs (AMD EPYC).", "RPBE single point, with a search for lower electronic states, in the DFT code, 7 runs (127 to 167 atoms): 18 to 25 s each on one H100.", "r²SCAN single point, with a search for lower electronic states, in the DFT code, 2 runs (128 to 168 atoms): 32 to 44 s each on one H200.", "PBEsol single point, with a search for lower electronic states, in the DFT code, 2 runs (128 to 168 atoms): 24 to 25 s each on one H200.", "RPBE single point, with a search for lower electronic states, in the DFT code (168 atoms): 22 s on one H200.", "r²SCAN relaxations of forms, paths and saddles in the DFT code, 4 runs (127 atoms): 113 to 808 s each on 8 vCPUs (AMD EPYC, AMD EPYC 9755)."]}